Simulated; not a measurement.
{"property": "how strain changes a point defect's energies", "host": "4H-SiC", "formula": "SiC", "defect": "S on a site of C", "symbol": "S_C", "method": "Plane-wave PAW DFT, in a supercell of 400 sites with one k-point at Γ, Gaussian smearing of 0.01 eV and no symmetry, at 0 K and without vibrations, dispersion or spin–orbit coupling. Each charge starts from its own lowest site, structure and spin, which a search of many sites, rebonded shapes and random moves had found in r²SCAN and HSE06, without strain and with an older build. HSE06 relaxed the atoms to 0.005 eV/Å without strain, and to 0.01 at each strain of the series. DD-r²SCAN and r²SCAN each moved the atoms again, without strain. Each method has its own lattice and elastic constants, and its cutoff's middle is 390 eV in HSE06, 450 eV in DD-r²SCAN and 450 eV in r²SCAN. DD-r²SCAN is a dielectric-dependent global hybrid on r²SCAN, whose 15.1% of exact exchange is the inverse of r²SCAN's optical permittivity. G₀W₀ gives only the slope of the host's gap, on r²SCAN's orbitals and lattice and among 6×6×2 k-points. Each relaxed cell was searched for lower electronic states, with an open shell's net spin held. A strained one starts from the unstrained structure and magnetic order, so another form may come lower under strain. Dipoles come from the stress less the perfect supercell's, averaged over the defect's own symmetry. Charged formation energies have Kumagai and Oba's correction, with r²SCAN's static permittivity and its slope in the strain. Their dipoles take the band edge's own slope, in place of the program's estimated offset.", "known_error": "Against measurements, and as a share of their mean size, HSE06 missed the volumes of 12 dopants in Si, Ge, GaAs and diamond by 20% on average, the pressure shifts of 16 levels in Si, Ge, GaAs and InP by 19%, and the traceless dipoles of 6 defects in Si and diamond by 26%, with every clear sign right. Most of those levels' shifts are largely the band's own. No other host was checked, and so no oxide or nitride.", "definitions": "Strain and stress are positive in tension. The conventional cell's a lies along x and its b in the plane of x and y, and tensors are listed as xx, yy, zz, yz, xz and xy. The elastic dipole is minus the formation energy's slope in the strain, with the atoms' chemical potentials fixed. The relaxation volume is that energy's slope in the pressure, where 1 Å³ is 6.24 meV/GPa. It's the crystal's change of volume at a fixed number of sites. An atom's listed neighbours are only its nearest, and may leave out bonds that are over about a tenth longer. A charged defect's values depend on where its electrons go, and have the Fermi level tied to the valence band's top unless they name the conduction band. Where a strain splits either edge, dipoles and slopes take its mean, while the series takes the highest valence state and the lowest conduction one. Under biaxial strain the crystal is a film on the named plane with a free face, and under uniaxial stress a bar along the named direction with free sides, both by linear elasticity. Slopes are for the printed orientation under each equivalent plane or direction. The series takes at each sign the one that lowers the energy most, as if the defect could turn. Each charge is oriented and turned by itself, so the difference of two charges' printed slopes needn't be a level's. The values hold only for the printed form and its copies under the host's symmetry. Any form on an unlike site or along an unlike bond (basal instead of along c, or the reverse) wasn't strained, though it can lie close in energy and have slopes of the other sign.", "notes": [], "host_crystal": {"space_group": "P6_3mc", "a_b_c_Å": {"HSE06": [3.073, 3.073, 10.056], "DD-r²SCAN": [3.069, 3.069, 10.048], "r²SCAN": [3.078, 3.078, 10.077]}, "volume_per_atom_Å3": {"HSE06": 10.28, "DD-r²SCAN": 10.25, "r²SCAN": 10.33}, "bulk_modulus_GPa": {"HSE06": 233, "DD-r²SCAN": 235, "r²SCAN": 227}, "elastic_constants_in_HSE06_GPa": {"C11": 528, "C12": 115, "C13": 58, "C33": 577, "C44": 171, "C66": 207}, "band_gap_eV": {"HSE06": 3.15, "DD-r²SCAN": 3.51, "r²SCAN": 2.61}, "gap_under_pressure_meV_per_GPa": {"HSE06": 2.4, "DD-r²SCAN": 3.0, "r²SCAN": 2.2, "G₀W₀": 4.4}, "dipole_to_add_per_unit_charge_for_the_conduction_band_in_HSE06_eV": [-2.6, -2.6, 6.7, 0.0, 0.0, 0.0]}, "states": [{"charge": 2, "net_spin_μB": 0, "structure_in_HSE06": {"point_group_within_0.1_Å": "3m", "in_words": "One S has 4 Si at 2.18 to 2.19 Å, and lies on a site of C, which in the perfect crystal has 4 neighbours at a mean 1.88 Å. The host's other largest moves are Si by 0.31 Å.", "nearest_atoms_Å": ["S 0.00 0.00 0.00", "Si 0.00 -2.06 0.73", "Si 1.78 1.03 0.73", "Si -1.78 1.03 0.73", "Si 0.00 0.00 -2.19"]}, "Bader_charges_and_volumes_in_HSE06": "S -1.63 e and 19.8 Å³; the perfect host's C -2.87 e and 16.3 Å³; the perfect host's Si +2.87 e and 4.3 Å³", "elastic_dipole_eV": {"HSE06": [16.8, 16.8, 8.0, 0.0, 0.0, 0.0], "DD-r²SCAN": [17.0, 17.0, 8.1, 0.0, 0.0, 0.0], "r²SCAN": [17.1, 17.1, 8.0, 0.0, 0.0, 0.0]}, "relaxation_volume_Å3": {"HSE06": 9.5, "DD-r²SCAN": 9.6, "r²SCAN": 9.9}, "relaxation_volume_with_the_Fermi_level_at_the_conduction_band_Å3": {"HSE06": 10.3, "DD-r²SCAN": 10.5, "r²SCAN": 10.6}, "slopes_of_the_formation_energy": {"meV_per_%_of_biaxial_strain": {"(0 0 1)": {"HSE06": -319, "DD-r²SCAN": -326, "r²SCAN": -327}}, "meV_per_%_of_strain_under_uniaxial_stress": {"[1 0 0], [1 1 0], [0 1 0]": {"HSE06": -126, "DD-r²SCAN": -130, "r²SCAN": -131}}}}, {"charge": 1, "net_spin_μB": 1, "structure_in_HSE06": {"point_group_within_0.04_Å": "m", "in_words": "One S has 4 Si at 2.17 to 2.32 Å, and lies on a site of C, which in the perfect crystal has 4 neighbours at a mean 1.88 Å. The host's other largest moves are Si by 0.49 Å. The largest moments, in μB, are 0.20 on Si.", "nearest_atoms_Å": ["S 0.00 0.00 0.00", "Si 1.76 -1.07 0.69", "Si -1.76 -1.07 0.69", "Si 0.00 -0.05 -2.18", "Si 0.00 2.19 0.77"]}, "Bader_charges_and_volumes_in_HSE06": "S -1.61 e and 19.9 Å³", "elastic_dipole_eV": {"HSE06": [15.7, 17.4, 10.9, 0.0, 0.0, 0.0], "DD-r²SCAN": [15.9, 17.5, 11.3, 0.0, 0.0, 0.0], "r²SCAN": [15.8, 17.4, 10.8, 0.0, 0.0, 0.0]}, "relaxation_volume_Å3": {"HSE06": 10.1, "DD-r²SCAN": 10.2, "r²SCAN": 10.4}, "relaxation_volume_with_the_Fermi_level_at_the_conduction_band_Å3": {"HSE06": 10.5, "DD-r²SCAN": 10.6, "r²SCAN": 10.7}, "slopes_of_the_formation_energy": {"meV_per_%_of_biaxial_strain": {"(0 0 1)": {"HSE06": -310, "DD-r²SCAN": -314, "r²SCAN": -313}}, "meV_per_%_of_strain_under_uniaxial_stress": {"[1 0 0]": {"HSE06": -112, "DD-r²SCAN": -116, "r²SCAN": -116}, "[1 1 0], [0 1 0]": {"HSE06": -128, "DD-r²SCAN": -130, "r²SCAN": -130}}}}, {"charge": 0, "net_spin_μB": 0, "structure_in_HSE06": {"point_group_within_0.1_Å": "m", "in_words": "One S has 3 Si at 2.16 to 2.17 Å and 1 Si at 2.48 Å, and lies on a site of C, which in the perfect crystal has 4 neighbours at a mean 1.88 Å. The host's other largest moves are Si by 0.68 Å.", "nearest_atoms_Å": ["S 0.00 0.00 0.00", "Si 1.74 -1.08 0.67", "Si -1.74 -1.08 0.67", "Si 0.00 -0.07 -2.16", "Si 0.00 2.34 0.83"]}, "Bader_charges_and_volumes_in_HSE06": "S -1.58 e and 20.0 Å³", "elastic_dipole_eV": {"HSE06": [14.8, 19.5, 14.1, 0.6, 0.0, 0.0], "DD-r²SCAN": [15.0, 19.7, 14.5, 0.7, 0.0, 0.0], "r²SCAN": [14.7, 19.2, 13.8, 0.5, 0.0, 0.0]}, "relaxation_volume_Å3": {"HSE06": 11.1, "DD-r²SCAN": 11.2, "r²SCAN": 11.2}, "slopes_of_the_formation_energy": {"meV_per_%_of_biaxial_strain": {"(0 0 1)": {"HSE06": -315, "DD-r²SCAN": -320, "r²SCAN": -315}}, "meV_per_%_of_strain_under_uniaxial_stress": {"[1 0 0]": {"HSE06": -96, "DD-r²SCAN": -99, "r²SCAN": -98}, "[1 1 0], [0 1 0]": {"HSE06": -139, "DD-r²SCAN": -142, "r²SCAN": -140}}}}], "levels": [{"transition": "(+2/+1)", "above_the_valence_band_eV": {"HSE06": 2.51, "DD-r²SCAN": 2.62, "r²SCAN": 2.01}, "growth_of_its_distance_from_the_valence_band_meV_per_GPa": {"HSE06": 4, "DD-r²SCAN": 4, "r²SCAN": 3}, "growth_of_its_distance_from_the_conduction_band_meV_per_GPa": {"HSE06": -1, "DD-r²SCAN": -1, "r²SCAN": -1}}, {"transition": "(+1/0)", "above_the_valence_band_eV": {"HSE06": 2.73, "DD-r²SCAN": 2.92, "r²SCAN": 2.3}, "growth_of_its_distance_from_the_valence_band_meV_per_GPa": {"HSE06": 6, "DD-r²SCAN": 6, "r²SCAN": 5}, "growth_of_its_distance_from_the_conduction_band_meV_per_GPa": {"HSE06": -4, "DD-r²SCAN": -3, "r²SCAN": -3}}], "agreement_of_the_methods": "Each of the defect's volumes and slopes has 3 methods. Of the 14 that aren't close to zero, they agree on every sign, and their range is a median 2% of the largest size. They agree on the order of the charges' volumes.", "series_in_HSE06": {"hydrostatic_pressure": {"volume_change_%": [-1.5, 0.0, 1.5], "pressure_GPa": [3.6, 0.0, -3.38], "band_gap_eV": [3.154, 3.146, 3.137], "charge_+2": {"change_in_formation_energy_meV": [210, 0, -205], "the_same_at_the_conduction_band_meV": [226, 0, -223], "mean_distance_from_S_to_its_4_nearest_Si_Å": [2.174, 2.184, 2.195]}, "charge_+1": {"change_in_formation_energy_meV": [222, 0, -218], "the_same_at_the_conduction_band_meV": [231, 0, -227], "mean_distance_from_S_to_its_4_nearest_Si_Å": [2.198, 2.21, 2.222]}, "charge_0": {"change_in_formation_energy_meV": [243, 0, -239], "mean_distance_from_S_to_its_3_nearest_Si_Å": [2.15, 2.159, 2.167]}, "(+2/+1)_above_the_valence_band_eV": [2.523, 2.51, 2.497], "(+1/0)_above_the_valence_band_eV": [2.755, 2.734, 2.712]}, "biaxial_strain_on_(0 0 1)": {"strain_%": [-2.0, -1.0, 0.0, 1.0, 2.0], "stress_GPa": [-13.71, -6.58, 0.0, 6.06, 11.62], "volume_change_per_unit_strain": 1.8, "band_gap_eV": [2.986, 3.073, 3.146, 3.145, 3.042], "rise_of_the_valence_top_beyond_its_mean_slope_meV": [14, 3, 0, 62, 158], "charge_+2": {"change_in_formation_energy_meV": [679, 329, 0, -192, -311], "the_same_at_the_conduction_band_meV": [360, 184, 0, -194, -519], "mean_distance_from_S_to_its_4_nearest_Si_Å": [2.159, 2.172, 2.184, 2.197, 2.211]}, "charge_+1": {"change_in_formation_energy_meV": [627, 312, 0, -250, -469], "the_same_at_the_conduction_band_meV": [467, 239, 0, -251, -573], "mean_distance_from_S_to_its_4_nearest_Si_Å": [2.182, 2.196, 2.21, 2.224, 2.237]}, "charge_0": {"change_in_formation_energy_meV": [604, 309, 0, -320, -650], "mean_distance_from_S_to_its_3_nearest_Si_Å": [2.14, 2.15, 2.159, 2.168, 2.178]}, "(+2/+1)_above_the_valence_band_eV": [2.458, 2.492, 2.51, 2.453, 2.352], "(+1/0)_above_the_valence_band_eV": [2.711, 2.73, 2.734, 2.663, 2.552]}, "uniaxial_stress_along_[1 0 0]_unless_another_is_named": {"strain_%": [-1.0, 0.0, 1.0], "stress_GPa": [-5.12, 0.0, 4.87], "volume_change_per_unit_strain": 0.71, "band_gap_eV": [3.04, 3.146, 3.068], "rise_of_the_valence_top_beyond_its_mean_slope_meV": [55, 0, 50], "charge_+2": {"change_in_formation_energy_meV": [235, 0, -28], "the_same_at_the_conduction_band_meV": [23, 0, -184], "mean_distance_from_S_to_its_4_nearest_Si_Å": [2.18, 2.184, 2.19]}, "charge_+1": {"direction": ["[1 0 0]", null, "[1 1 0]"], "change_in_formation_energy_meV": [164, 0, -84], "the_same_at_the_conduction_band_meV": [58, 0, -162], "mean_distance_from_S_to_its_4_nearest_Si_Å": [2.205, 2.21, 2.215]}, "charge_0": {"direction": ["[1 0 0]", null, "[1 1 0]"], "change_in_formation_energy_meV": [92, 0, -146], "mean_distance_from_S_to_its_3_nearest_Si_Å": [2.153, 2.159, 2.162]}, "(+2/+1)_above_the_valence_band_eV": [2.44, 2.51, 2.454], "(+1/0)_above_the_valence_band_eV": [2.661, 2.734, 2.672]}}, "run_times": ["HSE06 relaxation and search for lower states of the perfect supercell, in the DFT code (400 atoms): 36 s on one H200.", "HSE06 relaxation and search for lower states, in the DFT code, 3 runs (400 atoms): 855 to 2,391 s each on 16 vCPUs (AMD EPYC, Intel Xeon).", "HSE06 relaxations and searches for lower states under strain of the perfect supercell, in the DFT code, 3 runs (400 atoms): 63 to 113 s each on one H200.", "HSE06 relaxations and searches for lower states under strain, in the DFT code, 3 runs (400 atoms): 12,290 to 13,166 s each on 16 vCPUs (Intel Xeon).", "HSE06 relaxations and searches for lower states under strain of the perfect supercell, in the DFT code (400 atoms): 61 s on one H100.", "DD-r²SCAN relaxation and search for lower states of the perfect supercell, in the DFT code (400 atoms): 45 s on one H100.", "DD-r²SCAN relaxation and search for lower states, in the DFT code, 3 runs (400 atoms): 45 to 69 s each on one H100.", "r²SCAN relaxation and search for lower states of the perfect supercell, in the DFT code (400 atoms): 122 s on 16 vCPUs (AMD EPYC).", "r²SCAN relaxation and search for lower states, in the DFT code, 3 runs (400 atoms): 114 to 590 s each on 16 vCPUs (AMD EPYC, Intel Xeon)."]}